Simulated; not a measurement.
{"title": "Re dissolved in CoSi₂", "series": ["Guests in CoSi₂, between the sites", "Guests in CoSi₂, on the Co site", "Guests in CoSi₂, on the Si site", "Re in silicides, between the sites", "Re in silicides, on a metal's site", "Re in silicides, on a non-metal's site"], "method": "Plane-wave PAW DFT in our DFT code, in a neutral periodic cell of the ideal crystal, of fixed size, at 0 K, with no zero-point energy or spin–orbit coupling. The learned potential PET-OMat-S 1.0 proposed starting structures, and gives none of the values. r²SCAN relaxed them with quicker settings: a 2×2×2 k-mesh, a smearing of 0.2 eV, coarser grids, larger cores for a host's late metals, and plane waves that fade out around 390 eV. r²SCAN's energies are single points at those structures, on a 5×5×5 mesh (interpolated from a coarser one) with that cutoff at 510 eV and a search for lower electronic and magnetic states, and are extrapolated from a smearing of 0.1 eV to none. PBEsol, RPBE and optB86b-vdW gave single points on the coarse mesh, with spin only where r²SCAN has moments and with those structures stretched to each one's own lattice, and take r²SCAN's correction for the mesh.", "definitions": "A solution energy is that of putting one guest atom in the crystal, and is positive where that costs energy. The guest comes from hexagonal close-packed Re. A removed host atom goes to a reservoir at either of two limits. Each is where the host meets that pure element (hexagonal close-packed Co; diamond-cubic Si) or, if that comes first, where the other element's vacancies cost nothing. Each method has its own limits, which are named as in r²SCAN. These are outer bounds, which ignore antisites, the host's other compounds and any that the guest would form. A relaxation volume is by how much the defect would swell a free crystal, from the cell's pressure. The strain energy is roughly what that swelling would take off the solution energy, and hasn't been taken off. A route's highest saddle includes the making of any vacancy, and so is its activation energy in equilibrium, along its easiest direction. Routes and sites that aren't listed aren't compared, and may be lower.", "known_errors": "These solution energies haven't been checked against measurements. Interstitials' barriers in compounds haven't been checked against measurements. In tests, a final mesh 1.6 times as dense moved 9 solution energies by 0.03 eV on average (0.9% of their size, and 0.06 eV at most). Cells of twice the size moved 15 solution energies by 0.05 eV on average (1.4% of their size, and 0.19 eV at most). VASP in our DFT code's place moved 9 solution energies by 0.01 eV on average (0.3% of their size, and 0.03 eV at most).", "host": {"name": "CoSi₂", "structure": "fluorite", "space_group": "Fm-3m (225)", "r²SCAN lattice constants, Å": [5.316, 5.316, 5.316], "r²SCAN bulk modulus, GPa": 197, "supercell": "192 sites, at least 15.04 Å from their images", "formation energy, eV per atom": {"r²SCAN": -0.41, "PBEsol": -0.58, "RPBE": -0.41, "optB86b-vdW": -0.45}, "r²SCAN mean Bader charges, e": {"Co": -1.16, "Si": 0.58}, "r²SCAN chemical potentials, in eV from the pure elements'": {"Co-rich": {"Co": 0.0, "Si": -0.62}, "Si-rich": {"Co": -1.23, "Si": 0.0}}}, "sites": {"on the Co site": {"solution energy, eV": {"against pure Co": {"r²SCAN": 2.22, "PBEsol": 2.61, "RPBE": 2.25, "optB86b-vdW": 2.45}, "Co-rich": {"r²SCAN": 2.22, "PBEsol": 2.61, "RPBE": 2.25, "optB86b-vdW": 2.45}, "Si-rich": {"r²SCAN": 0.99, "PBEsol": 0.87, "RPBE": 1.01, "optB86b-vdW": 1.1}}, "agreement": "r²SCAN, PBEsol, RPBE and optB86b-vdW put its value against pure Co from 2.22 to 2.61 eV, a spread of 18% of r²SCAN's value.", "in r²SCAN": {"guest's nearest atoms' distances, Å": {"Si": [2.35, 2.4, 2.4, 2.41, 2.56, 2.56, 2.56, 2.73]}, "guest's Bader charge, e": -1.3, "guest's Bader volume, Å³": 20.6, "guest's moment, μB": 0.0, "relaxation volume, Å³": 8.9, "those distances in the perfect crystal, Å": {"Si": [2.3, 2.3, 2.3, 2.3, 2.3, 2.3, 2.3, 2.3]}, "guest's distance from the site, Å": 0.55, "largest move of a host atom, Å": 0.6, "strain energy of the fixed cell, eV": 0.02, "atoms around the guest (x y z from it, Å)": "Si -1.36 1.35 -1.36; Si -1.08 1.08 1.85; Si 1.85 1.08 -1.09; Si -1.09 -1.85 -1.09; Si -1.05 -1.65 1.64; Si 1.65 -1.65 -1.06; Si 1.65 1.05 1.65; Si 1.58 -1.58 1.57; Co -2.31 2.31 0.34; Co 0.34 2.31 -2.32; Co -2.32 -0.34 -2.32"}}, "on the Si site": {"solution energy, eV": {"against pure Si": {"r²SCAN": 0.73, "PBEsol": 1.03, "RPBE": 0.74, "optB86b-vdW": 0.83}, "Co-rich": {"r²SCAN": 0.12, "PBEsol": 0.16, "RPBE": 0.12, "optB86b-vdW": 0.16}, "Si-rich": {"r²SCAN": 0.73, "PBEsol": 1.03, "RPBE": 0.74, "optB86b-vdW": 0.83}}, "agreement": "r²SCAN, PBEsol, RPBE and optB86b-vdW put its value against pure Si from 0.73 to 1.03 eV, a spread of 41% of r²SCAN's value.", "in r²SCAN": {"guest's nearest atoms' distances, Å": {"Co": [2.3, 2.3, 2.3, 2.3], "Si": [2.69, 2.69, 2.69, 2.69, 2.69, 2.69]}, "guest's Bader charge, e": 0.28, "guest's Bader volume, Å³": 15.9, "guest's moment, μB": 0.0, "relaxation volume, Å³": 4.6, "those distances in the perfect crystal, Å": {"Co": [2.3, 2.3, 2.3, 2.3], "Si": [2.66, 2.66, 2.66, 2.66, 2.66, 2.66]}, "guest's distance from the site, Å": 0.0, "largest move of a host atom, Å": 0.03, "strain energy of the fixed cell, eV": 0.01, "atoms around the guest (x y z from it, Å)": "Co -1.33 -1.33 -1.33; Co -1.33 1.33 1.33; Co 1.33 1.33 -1.33; Co 1.33 -1.33 1.33; Si 2.69 0.00 0.00; Si 0.00 2.69 0.00; Si 0.00 0.00 2.69; Si -2.69 0.00 0.00; Si 0.00 0.00 -2.69; Si 0.00 -2.69 0.00"}}, "added, as an interstitial": {"solution energy, eV": {"r²SCAN": 0.52, "PBEsol": 0.44, "RPBE": 0.52, "optB86b-vdW": 0.63}, "agreement": "r²SCAN, PBEsol, RPBE and optB86b-vdW put it from 0.44 to 0.63 eV, a spread of 37% of r²SCAN's value.", "in r²SCAN": {"form": "The guest lies off the sites, 2.3 Å from the nearest.", "guest's nearest atoms' distances, Å": {"Si": [2.46, 2.46, 2.46, 2.46, 2.46, 2.46, 2.46, 2.46], "Co": [2.65, 2.65, 2.65, 2.65, 2.65, 2.65]}, "guest's Bader charge, e": -0.68, "guest's Bader volume, Å³": 14.8, "guest's moment, μB": 0.0, "relaxation volume, Å³": 11.5, "atoms around the guest (x y z from it, Å)": "Si -1.42 -1.42 -1.42; Si 1.42 1.42 1.42; Si 1.42 -1.42 -1.42; Si -1.42 -1.42 1.42; Si 1.42 -1.42 1.42; Si -1.42 1.42 -1.42; Si -1.42 1.42 1.42; Si 1.42 1.42 -1.42; Co 0.00 -2.65 0.00; Co 0.00 0.00 -2.65; Co 0.00 0.00 2.65; Co -2.65 0.00 0.00; Co 2.65 0.00 0.00; Co 0.00 2.65 0.00", "strain energy of the fixed cell, eV": 0.03}}}, "compared": {"Co-rich": {"lowest of these sites": {"r²SCAN": "Si site", "PBEsol": "Si site", "RPBE": "Si site", "optB86b-vdW": "Si site"}, "each route's highest saddle over the guest on its lowest site, eV": {"as an interstitial": {"r²SCAN": 3.4, "PBEsol": 3.26, "RPBE": 3.19, "optB86b-vdW": 3.35}}}, "Si-rich": {"lowest of these sites": {"r²SCAN": "interstitial", "PBEsol": "interstitial", "RPBE": "interstitial", "optB86b-vdW": "interstitial"}, "each route's highest saddle over the guest on its lowest site, eV": {"as an interstitial": {"r²SCAN": 2.99, "PBEsol": 2.99, "RPBE": 2.79, "optB86b-vdW": 2.87}}}}, "run_times": ["r²SCAN relaxation of the perfect supercell, in our DFT code (192 atoms): 121 s on 16 vCPUs (AMD EPYC).", "r²SCAN single points at the full cutoff, on the fine mesh with a search for lower electronic states, and on the coarse mesh, in our DFT code (192 atoms): 898 s on 32 vCPUs (AMD EPYC).", "single points in PBEsol, RPBE, optB86b-vdW, in our DFT code (192 atoms): 211 s on 8 vCPUs (AMD EPYC).", "relaxations of a reference crystal or molecule in each functional, in our DFT code, 8 runs (2 to 8 atoms): 6 to 29 s each on 8 vCPUs (AMD EPYC).", "a search for single sites' forms with the learned potential PET-OMat-S 1.0, which only proposes structures, 2 runs (192 atoms): 96 to 156 s each on 4 vCPUs (AMD EPYC).", "r²SCAN relaxations of one site, in our DFT code, 2 runs (192 atoms): 457 to 692 s each on 8 vCPUs (AMD EPYC, Intel Xeon).", "r²SCAN single points at the full cutoff, on the fine mesh with a search for lower electronic states, and on the coarse mesh, in our DFT code, 4 runs (192 to 193 atoms): 50 to 104 s each on one H100.", "single points in PBEsol, RPBE, optB86b-vdW, in our DFT code, 3 runs (192 to 193 atoms): 15 to 53 s each on one H100.", "a search for forms and paths with the learned potential PET-OMat-S 1.0, which only proposes structures, 2 runs (193 atoms): 1,500 to 1,744 s each on 8 vCPUs (AMD EPYC).", "a stretch of the search for the lowest path, which is many r²SCAN relaxations and elastic bands, in our DFT code (193 atoms): 393 s on one H100."]}